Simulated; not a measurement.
{"what": "One Ne atom of 25 eV hits a free monolayer of h-BN, along the normal, as an ion from a plasma would", "aimed_at": "point 1 of an evenly scattered sequence", "series": "Other records change one of the energy, the projectile, the angle, the aim and the surface.", "method": "Born–Oppenheimer dynamics on r²SCAN forces from plane-wave PAW DFT in VASP, at a cutoff of 400 eV, with the PAW files B_GW, N_GW_new and Ne_GW, the Γ point, Gaussian smearing of 0.08 eV and no dipole correction. Our script moved the atoms by velocity Verlet, with a varying time step. The slab was relaxed in r²SCAN, to forces of 0.01 eV/Å, and starts at rest, with no thermal or zero-point motion. The Ne arrives as a neutral atom with 25 eV far from the surface, and stands for an ion that has been neutralised on its way in. Atoms over 8.1 Å to the side of the first contact have a weak friction, which takes up what would have spread sideways, unless the projectile has touched them or they're off their sites. Spin-polarised states are tried as atoms come loose. They're also tried every 70 steps while a bond is broken. From 160 fs on, up to 32 more trials come every four steps while a recoil of B, C, N, O, S, Se, Mo or W that has been torn from its bonds has no moment, or has come back with a high spin (when a lower one is tried), and up to 20 of them every ten steps while a bond is broken and there's no spin. A torn recoil counts as loose. If a trial's state is lower, and the atom or group that gains the moment is loose, that gets the difference back as motion, having been pulled back by too high a state. Otherwise the difference is lost. Whatever comes clear of the slab is taken out of the cell, and its energy is corrected for the rest of its way by calculating it and the slab apart. The run ends 60 fs after the last atom had 1 eV or was on its way out, or at a limit of time or steps. It goes on for up to 510 fs after the hardest collision while a halogen, or a projectile heavier than He, is driven in and most of the energy is potential, since it may then rebound. If a bond has changed, or the slab has gained or lost an atom, it's then relaxed with its back held, which is a sudden quench.", "surface": "The sheet has the bulk crystal's lattice, and hangs free. The cell is B₇₅N₇₅, over 406 Å², and 0.0 Å thick.", "known_errors": "This is one trajectory, and no yield or mean. The first collision changes smoothly with the aim and the energy, but what leaves and what damage stays can change wholly with a shift of a few tenths of an Å, as a real surface's vibrations would bring. The surface is undamaged, where one under a plasma is soon disordered. The electrons stay in their ground state, so an ion's neutralisation energy and any heating of the electrons are left out. Along the part of its path that lies no more than 1 Å outside the slab, Lindhard and Scharff's formula puts the projectile's loss to them at 0.2 eV (under 1% of its energy), which is only a rough guide for so slow an atom, and ignores the slab's gap, which should lessen it. The usual cells' sizes and frictions were tested with the learned potential NEP89 and a ZBL repulsion, on 780 impacts of Ar at 25 to 75 eV on 13 surfaces, against cells of about 800 to 1,500 atoms, which for the amorphous ones were wider but no deeper. The projectile's fate was the same in 97%, and the energy that it kept differed by a mean 0.4% of the impact's. Where either cell lost an atom off its top, both lost as many in about 70%. The counts of broken bonds differed by 28% of their mean. The sheet has no substrate, which would stiffen it, and could catch or send back what passes through. This sort of impact hasn't been checked against measurements.", "depths": "Depths count down from the host's top, which is the highest atom of its own elements in the slab at rest, outside any loose molecule, and are negative above that. Bonds are judged by distance.", "first_atoms_near_the_line_of_flight_in_r²SCAN": [{"atom": "B", "depth_Å": 0.0, "off_the_line_by_Å": 0.71, "bonded_to": "3 N", "its_shortest_bond_Å": 1.44, "Bader_charge_e": 2.21}, {"atom": "N", "depth_Å": 0.0, "off_the_line_by_Å": 0.73, "bonded_to": "3 B", "its_shortest_bond_Å": 1.44, "Bader_charge_e": -2.22}, {"atom": "N", "depth_Å": 0.0, "off_the_line_by_Å": 1.88, "bonded_to": "3 B", "its_shortest_bond_Å": 1.44, "Bader_charge_e": -2.22}, {"atom": "B", "depth_Å": 0.0, "off_the_line_by_Å": 1.89, "bonded_to": "3 N", "its_shortest_bond_Å": 1.44, "Bader_charge_e": 2.22}], "outcome_in_r²SCAN": "The Ne is reflected, and keeps 1.40 eV (5.6% of its energy). Nothing else leaves within 212 fs. No bond is left broken or new.", "the_trajectory_in_r²SCAN": {"fs": 212, "steps": 113, "the_projectile's_greatest_depth_Å": -0.73, "its_closest_approaches_Å": {"B": 1.2, "N": 1.45}, "what_came_clear": [{"what": "Ne", "through": "the top", "clear_after_fs": 62, "kinetic_energy_far_away_eV": 1.4, "degrees_from_the_normal": 9, "turned_by_degrees": 171, "cost_of_the_rest_of_its_way_when_taken_out_eV": 0.03}], "greatest_kinetic_energy_of_one_of_the_slab's_atoms_eV": {"B": {"in_the_trajectory": 4.13, "from_a_head-on_collision_of_two_free_atoms": 22.71}, "N": {"in_the_trajectory": 9.58, "from_a_head-on_collision_of_two_free_atoms": 24.18}}, "where_the_energy_is_at_the_end_eV": {"the_motion_of_all_that_left": 1.4, "the_motion_of_all_that_stayed": 9.2, "potential_energy": 11.66, "taken_up_by_friction": 2.84, "lost_by_the_total's_error": -0.11}, "some_steps": {"columns": ["fs", "the projectile's depth, Å", "its kinetic energy, eV", "its nearest atom, Å", "the slab's kinetic energy, eV", "the potential energy, eV"], "rows": [[0.8, -2.92, 25.0, "B 3.01", 0.0, 0.0], [5.0, -2.27, 24.69, "B 2.38", 0.0, 0.3], [9.3, -1.63, 21.88, "B 1.79", 0.08, 2.98], [14.7, -0.98, 7.95, "B 1.26", 4.31, 12.73], [35.5, -1.01, 1.12, "N 2.37", 9.55, 14.29], [52.9, -1.62, 1.43, "B 3.14", 10.15, 13.32], [94.0, null, null, null, 11.11, 12.31], [174.8, null, null, null, 11.76, 10.51]]}}, "the_hardest_collision": {"about": "The step with the greatest force on the projectile, before anything had left. Its potential energy counts from the slab at rest and the projectile far away, and is a single point in each method on r²SCAN's structures.", "fs": 14.7, "depth_Å": -0.98, "nearest_atom": "B", "distance_Å": 1.26, "r²SCAN_force_eV_per_Å": 35.0, "the_projectile's_kinetic_energy_eV": 7.95, "potential_energy_eV": {"r²SCAN": 12.73, "r²SCAN+rVV10": 12.64, "PBEsol": 12.13, "RPBE": 13.09}, "the_methods'_spread": "0.96 eV, which is 4% of the impact's energy"}, "starting_structure": {"about": "36 atoms at and beneath the first contact, relaxed in r²SCAN. All places are in Cartesian Å, with x and y from the aim, and z from the host's top. The line of flight crosses x = y = 0 at z = 2.00.", "cell": [[18.754, -10.828, 0.0], [0.0, 21.655, 0.0], [0.0, 0.0, 14.0]], "r²SCAN_gap_on_these_k-points_eV": 5.44, "atoms": ["B 0.60 0.39 0.00", "N -0.65 -0.33 0.00", "N 1.85 -0.33 0.00", "B -0.65 -1.77 0.00", "N 0.60 1.84 0.00", "B -1.90 0.39 0.00", "B 1.85 -1.77 0.00", "N 0.60 -2.50 0.00", "B -0.65 2.56 0.00", "N -1.90 1.84 0.00", "B 3.10 0.39 0.00", "N -1.90 -2.50 0.00", "B 1.85 2.56 0.00", "N -3.15 -0.33 0.00", "N 3.10 1.84 0.00", "B -3.15 -1.77 0.00", "N 3.10 -2.50 0.00", "B 0.60 -3.94 0.00", "N -0.65 4.00 0.00", "B -3.15 2.56 0.00", "N 4.35 -0.33 0.00", "B -1.90 -3.94 0.00", "N 1.85 4.00 0.00", "B -4.40 0.39 0.00", "B 4.35 -1.77 0.00", "N -0.65 -4.66 0.00", "B 0.60 4.72 0.00", "N -4.40 1.84 0.00", "B 3.10 -3.94 0.00", "N 1.85 -4.66 0.00", "B 4.35 2.56 0.00", "N -4.40 -2.50 0.00", "B -1.90 4.72 0.00", "N -3.15 4.00 0.00", "B 5.60 0.39 0.00", "N -3.15 -4.66 0.00"]}, "run_times": ["r²SCAN relaxation in VASP (150 atoms): 1,069 s on 32 vCPUs (AMD EPYC).", "single points of a free atom or molecule in VASP, in several spin states (r²SCAN) (1 atoms): 35 s on 16 vCPUs (AMD EPYC).", "a leg of a r²SCAN trajectory in VASP, 2 runs (151 atoms): 3,402 to 7,273 s each on 32 vCPUs (AMD EPYC, Intel Xeon).", "single points in VASP (r²SCAN, r²SCAN+rVV10, PBEsol, RPBE), 2 runs (150 to 151 atoms): 364 to 427 s each on 32 vCPUs (AMD EPYC, Intel Xeon).", "single points of a free atom or molecule in VASP, in several spin states (r²SCAN, r²SCAN+rVV10, PBEsol, RPBE) (1 atoms): 72 s on 16 vCPUs (AMD EPYC).", "r²SCAN single point in VASP, with Bader's charges by critic2 (150 atoms): 297 s on 32 vCPUs (Intel Xeon)."]}